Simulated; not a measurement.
{"series": "The slip by 1/2[1 -1 0] on (1 1 0) in rock-salt MgO, by normal strain", "what_changes": "the normal strain", "about": "These values are gathered from the members' own records, and the series may have further members that aren't given here. A pair of members is compared in the methods that have both. The methods disagree on it if two put it in opposite orders, each by more than any stated margin, and it's otherwise too close to tell if one is within that margin. Signs are counted likewise. A percentage is null where the mean size is within the margin. Agreement between methods doesn't show that they're right.", "quantities": [{"quantity": "the highest energy on the straight path, in mJ/m²", "methods_and_checks": [{"for": ["−3% of normal strain", "+3% of normal strain"], "about": "r²SCAN relaxed a member in the DFT code, with plane waves and PAW, and any other functional is a single point on that structure, scaled to its own volume but for HSE06 and TASK. The strain lies along the normal, with the plane's lattice held. Every functional's energy is at r²SCAN's constant normal stress, and counts the work done against that, which is most of the strain's effect, so their agreement on it says little. The energy of slip hasn't been checked against measurements. The effect of strain or of carriers hasn't been checked against measurements."}, {"for": ["none"], "about": "r²SCAN relaxed a member in the DFT code, with plane waves and PAW, and any other functional is a single point on that structure, scaled to its own volume but for HSE06 and TASK. The energy of slip hasn't been checked against measurements."}], "members": [{"member": "−3% of normal strain", "r2SCAN": 1486.0, "HSE06": 1438.0, "PBEsol": 1437.0, "LDA": 1559.0}, {"member": "none", "r2SCAN": 1108.0, "HSE06": 1062.0, "PBEsol": 1055.0, "LDA": 1167.0}, {"member": "+3% of normal strain", "r2SCAN": 791.0, "HSE06": 748.0, "PBEsol": 735.0, "LDA": 839.0}], "agreement": {"margin": 5.0, "all methods": {"on_each_member's_sign": {"agree": 3, "disagree": 0}, "on_each_pair's_order": {"agree": 3, "disagree": 0}}, "HSE06 against r2SCAN": {"on_each_member's_sign": {"agree": 3, "disagree": 0}, "on_each_pair's_order": {"agree": 3, "disagree": 0}, "mean_difference": -45.7, "mean_absolute_difference_as_percent_of_the_mean_size": 4.0, "mean_absolute_difference_in_changes_between_members_as_percent_of_their_mean_size": 0.7}, "PBEsol against r2SCAN": {"on_each_member's_sign": {"agree": 3, "disagree": 0}, "on_each_pair's_order": {"agree": 3, "disagree": 0}, "mean_difference": -52.7, "mean_absolute_difference_as_percent_of_the_mean_size": 4.7, "mean_absolute_difference_in_changes_between_members_as_percent_of_their_mean_size": 1.0}, "LDA against r2SCAN": {"on_each_member's_sign": {"agree": 3, "disagree": 0}, "on_each_pair's_order": {"agree": 3, "disagree": 0}, "mean_difference": 60.0, "mean_absolute_difference_as_percent_of_the_mean_size": 5.3, "mean_absolute_difference_in_changes_between_members_as_percent_of_their_mean_size": 3.6}}}]}